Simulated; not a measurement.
{"formula": "Ce2PtP2O", "space_group": "C2/m", "property": "magnetic ground state among collinear orders", "method": {"name": "r²SCAN", "program": "dft", "known_error": "On compounds of Ce, Yb and the actinides in our tests, it told rightly whether a magnet has a net moment or is an antiferromagnet in 29 of 41, and gave moments to 30 of 43 that have no magnetic order. Its competing phases and elements may have used any of our builds. Put on one zero, their energies agreed within 0.13 meV per atom in nine of ten, but about one magnetic run in fifty ended in another state."}, "notes": ["The moments are spins alone, and a site's is that within a sphere whose radius is about 0.4 of its atom's shortest bond.", "A label such as Ce1 counts that element's sites, in the structure's order.", "The values with spin–orbit coupling rest on a further run, with no atom moved and the spins started along c. All the others leave it out. A small change in Ce's spin doesn't show that the coupling matters little.", "r²SCAN leaves the 4f electron of trivalent Ce at the Fermi level, which can make an insulator a metal. A partly filled 4f shell has several states in r²SCAN, and a calculation can end in one that is up to 0.1 eV per atom above the lowest.", "r²SCAN can give a metal moments that are too large, or that the real one lacks, and can choose the wrong order.", "The moment on Ce is the spin alone, without the orbital moment, which opposes the spin and is usually larger."], "caution": "Some of these results are doubtful; see the notes after them.", "structure": {"cell": {"a": 14.991, "b": 4.112, "c": 9.847, "beta": 129.62}, "sites": [["Ce", "4i", 0.1301, 0, 0.4532], ["Ce", "4i", 0.1734, 0, 0.1085], ["Pt", "4i", 0.4182, 0, 0.2051], ["P", "4i", 0.1426, 0, 0.7667], ["P", "4i", 0.4569, 0, 0.8596], ["O", "4i", 0.2708, 0, 0.4155]], "relaxed_in": "r²SCAN", "starting_structure": "a guess, made by putting other elements into another crystal's structure, and relaxing or resizing it with learned potentials"}, "values": {"magnetic_order": "antiferromagnetic", "kind_of_order_is_decided_in_this_method": true, "net_moment_μB_per_formula_unit": 0.0, "site_moments_μB": {"Ce1": [0.76, -0.76], "Ce2": [0.66, -0.66]}, "with_spin_orbit": {"sizes_of_spin_moments_μB": {"Ce": {"from": 0.64, "to": 0.74}}}, "without_it_on_the_same_k_points": {"sizes_of_spin_moments_μB": {"Ce": {"from": 0.65, "to": 0.76}}}, "list_of_orders": [{"order": "the ground state's order (spins opposed in half of the Ce1–Ce1 pairs at 3.71 Å, all of the Ce1–Ce2 pairs at 3.85 Å, none of the Ce2–Ce2 pairs at 4.19 Å and none of the Ce1–Ce1 pairs at 4.56 Å)", "energy_meV_per_magnetic_atom": -5.7}, {"order": "spins opposed in half of the Ce1–Ce1 pairs at 3.71 Å, none of the Ce1–Ce2 pairs at 3.85 Å, none of the Ce2–Ce2 pairs at 4.19 Å and none of the Ce1–Ce1 pairs at 4.56 Å", "energy_meV_per_magnetic_atom": -4.9}, {"order": "spins opposed in half of the Ce1–Ce1 pairs at 3.71 Å, all of the Ce1–Ce2 pairs at 3.85 Å, all of the Ce2–Ce2 pairs at 4.19 Å and all of the Ce1–Ce1 pairs at 4.56 Å", "energy_meV_per_magnetic_atom": -4.9}, {"order": "parallel spins", "energy_meV_per_magnetic_atom": 0}, {"order": "spins opposed in all of the Ce1–Ce1 pairs at 3.71 Å, all of the Ce1–Ce2 pairs at 3.85 Å, all of the Ce2–Ce2 pairs at 4.19 Å and none of the Ce1–Ce1 pairs at 4.56 Å", "energy_meV_per_magnetic_atom": 0.0}]}, "ground_state": {"method": "r²SCAN", "program": "dft", "energy_above_hull_meV_per_atom": 11}, "notes_on_the_results": {"notes": ["By their coarse meshes of k-points, the list's energies can be several meV off.", "Spins are opposed in half of the Ce1–Ce1 pairs at 3.71 Å and in all of the Ce1–Ce2 pairs at 3.84 Å.", "This is the lowest state found from 27 collinear starts. The list's distances and energies, per Ce, are from rougher runs with fewer k-points, on the structure relaxed from parallel spins. With the two compared states relaxed and with the full k-points, this state lies 6.1 meV per Ce below parallel spins. The list leaves out further states, from −4.7 up."]}}